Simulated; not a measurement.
{"material": "R-3c LaAlO₃(0001) on Fm-3m Li₂O(111)", "family": "junctions of semiconductors and insulators", "design": {"substrate": "Li2O", "film": "LaAlO3", "fit": 1}, "method": "One abrupt interface between two stoichiometric slabs in vacuum, at 0 K, with the film strained to the substrate. Indices are on the axes of each space group's standard setting. Each crystal was relaxed beforehand in r²SCAN+rVV10 in VASP. The learned potential PET-MAD ranked its faces and endings, and with D3 chose the arrangement, and but for magnetic metals and some other magnets set the film's thinning and inner displacements and each slab's far face, which DFT holds as they are. r²SCAN+rVV10 in our DFT code (PAW, 480 eV, dipole correction) relaxed up to 6 Å on each side of the interface, and the same atoms of each slab alone, for up to three pairs of endings. The values are those of the pair with the highest work of separation less the cost of its two cuts, which is the potential's less what the bare slabs gain in DFT. Band edges are those of the unstrained bulk crystals in HSE06, plus any spin–orbit shift from r²SCAN in VASP, lined up by the atoms' potentials in each slab's middle, and followed to the interface along any field there.", "check_against_measurements": {"summary": "The valence offsets were compared with published measurements on 103 pairs, whatever face was measured, and the conduction offsets on 40, many of them derived from measured gaps. They were 0.91 and 0.93 eV off (root mean square). Half of the valence offsets were within 0.38 eV, but 19 missed by over 1 eV, and the worst by 3.9 eV. Sorted afterwards, those with a face that is said to be made neutral by a partly filled plane, or with a warning of a field, did no better than predicting no change, and those with a gap of over 6 eV were about 1.2 eV off. The work and the dipole are unchecked. About a fifth of the library was added after this comparison: most of its magnets, ordered alloys and semimetals, every crystal of over 24 atoms, and those with Pr, Nd or a noble gas.", "properties": {"valence offset": {"bar": "missed, with a mean error in a change of 0.92 eV, against a bar of 0.35 and 1.76 for predicting no change", "least_change_taken_as_resolved": "0.95 eV"}, "conduction offset": {"bar": "missed, with a mean error in a change of 0.70 eV, against a bar of 0.35 and 1.42 for predicting no change", "least_change_taken_as_resolved": "0.95 eV"}}}, "known_limit": "Our DFT code often warns that a k-mesh, which is shifted off Γ, lacks the crystal's symmetry. For 107 bulk crystals with that warning, the HSE06 gaps were within 0.1 eV of VASP's. Its effect on the slabs is untested.", "warnings": ["Nothing tests how far the two crystals would react in time, or whether this interface could be grown. Other faces, endings or oxygen contents can give very different values."], "caution": "Some of these results are doubtful; see the notes after them.", "substrate": {"formula": "Li2O", "space_group": "Fm-3m", "lattice_lengths_A": [4.565, 4.565, 4.565], "face": "(111)", "cells_in_the_ending": 1, "outer_planes_before_relaxing": "Li, O at 0.7 Å, Li at 1.3 Å, Li at 2.6 Å", "on_the_relaxed_bare_face": "each element's outermost atom lies at a depth of 0.0 Å for Li and 0.6 Å for O", "hse06_gap_eV": 6.67, "r2scan_rvv10_gap_without_spin_orbit_coupling_eV": 5.72, "spin_orbit_coupling_included": false, "bare_ionisation_energy_eV": 4.97, "bare_electron_affinity_eV": -1.69}, "film": {"formula": "LaAlO3", "space_group": "R-3c", "lattice_lengths_A": [5.35, 5.35, 13.066], "face": "(0001)", "cells_in_the_ending": 2, "outer_planes_before_relaxing": "LaO₃, Al₂ at 1.1 Å, La₂O₆ at 2.2 Å", "on_the_relaxed_bare_face": "each element's outermost atom lies at a depth of 0.0 Å for O, 0.2 Å for La and 1.3 Å for Al", "note": "The lattice lengths are the unstrained crystal's, and the bare levels the strained film's.", "hse06_gap_eV": 5.24, "r2scan_rvv10_gap_without_spin_orbit_coupling_eV": 4.34, "spin_orbit_coupling_included": true, "bare_ionisation_energy_eV": 7.3, "bare_electron_affinity_eV": 2.05}, "fit": "2 cells of LaAlO₃(0001) on 6 of Li₂O(111), with [2-1-10] along [1-21], in 54.1 Å² and 216 atoms; the film is strained by +4.5% and +4.5% in the plane and −1.7% along its normal", "values": {"valence_offset_eV": -1.7, "conduction_offset_eV": -3.12, "work_of_separation_J_per_m2": 0.83, "shortest_distance_across_A": 1.85, "interface_dipole_eV": 0.62, "alignment": "staggered (type II), with the lower conduction edge in LaAlO₃ and the higher valence edge in Li₂O"}, "standard_errors": {}, "definitions": {"valence_offset_eV": "The film's valence edge less the substrate's.", "conduction_offset_eV": "The film's conduction edge less the substrate's.", "work_of_separation_J_per_m2": "The energy to part the interface into two relaxed slabs, with the film still strained.", "shortest_distance_across_A": "The shortest distance between an atom of the substrate and one of the film.", "interface_dipole_eV": "How far joining raises the film's levels against the substrate's, from where a common vacuum level puts them."}, "search": ["the learned potential PET-MAD, with D3's dispersion, relaxed 32 placings, and has a work of separation of 0.99 J/m² for this one", "Li₂O ends, before relaxing and in one cell of its face, in Li, O at 0.7 Å, Li at 1.3 Å, Li at 2.6 Å", "LaAlO₃(0001) is made neutral by a partly filled outer plane, and ends, before relaxing and in 2 cells of its face, in LaO₃, Al₂ at 1.1 Å, La₂O₆ at 2.2 Å"], "other_endings": [], "bonding": "shortest distance across 1.85 Å (O–Li, the film's atom first); contacts within 1.17 times their covalent radii and 0.7 Å of both atoms' shortest: O–Li 5.5 per nm² at 1.85–1.96 Å, La–O 1.8 per nm² at 2.26 Å", "structure": {"cell_A": [[0.0, 5.591, 0.0], [-9.683, 0.0, 0.0], [0.0, 0.0, 51.84]], "symbols": "Li O Li Li O Li Li O Li Li O Li Li O Li Li O Li Li O Li Li O Li Li O Li Li O Li Li O Li Li O Li Li O Li Li O Li Li O Li Li O Li Li O Li Li O Li Li O Li Li O Li Li O Li Li O Li Li O Li Li O Li Li O Li Li O Li Li O Li Li O Li Li O Li Li O Li Li O Li Li O Li Li O Li Li O Li Li O Li Li O Li Li O Li Li O Li Li O Li Li O Li Li O Li Li O Li La O O O Al Al La O O O La O O O Al Al La O O O La O O O Al Al La O O O La O O O Al Al La O O O La O O O Al Al La O O O La O O O Al Al La O O O La O O O Al Al La O O O La O O O Al Al La O O O La O O O Al Al O O La O", "substrate_atoms": 126, "positions_from_the_learned_potential_A": [[-6.45, 1.86, 6.67], [-8.07, 2.79, 7.29], [-4.84, 0.93, 7.95], [-8.07, 2.79, 9.26], [-4.84, 0.93, 9.92], [-6.45, 1.86, 10.57], [-4.84, 0.93, 11.87], [-6.46, 1.86, 12.53], [-8.07, 2.8, 13.19], [-6.46, 1.86, 14.51], [-8.07, 2.8, 15.17], [-4.84, 0.93, 15.83], [-8.07, 2.8, 17.14], [-4.84, 0.93, 17.8], [-6.46, 1.86, 18.46], [-4.86, 0.92, 19.76], [-6.49, 1.87, 20.42], [-8.07, 2.78, 21.01], [-6.45, 1.86, 22.5], [-6.43, 5.57, 23.01], [-4.81, 0.91, 23.67], [-8.07, 4.66, 6.67], [-9.68, 5.59, 7.29], [-6.45, 3.73, 7.95], [-9.68, 5.59, 9.26], [-6.45, 3.73, 9.92], [-8.07, 4.66, 10.57], [-6.46, 3.73, 11.87], [-8.07, 4.66, 12.53], [0.0, 5.59, 13.19], [-8.07, 4.66, 14.51], [0.0, 5.59, 15.17], [-6.46, 3.73, 15.83], [0.0, 5.59, 17.14], [-6.46, 3.73, 17.8], [-8.07, 4.66, 18.46], [-6.45, 3.74, 19.77], [-8.08, 4.63, 20.45], [-9.67, 0.05, 21.15], [-8.1, 4.58, 22.51], [-8.03, 2.78, 23.42], [-5.99, 3.88, 23.78], [-3.23, 1.86, 6.67], [-4.84, 2.79, 7.29], [-1.61, 0.93, 7.95], [-4.84, 2.79, 9.26], [-1.61, 0.93, 9.92], [-3.23, 1.86, 10.57], [-1.61, 0.93, 11.87], [-3.23, 1.86, 12.53], [-4.84, 2.8, 13.19], [-3.23, 1.86, 14.51], [-4.84, 2.8, 15.17], [-1.61, 0.93, 15.83], [-4.84, 2.8, 17.14], [-1.61, 0.93, 17.8], [-3.23, 1.86, 18.46], [-1.59, 0.94, 19.77], [-3.22, 1.86, 20.38], [-4.86, 2.77, 21.04], [-3.24, 1.87, 22.34], [-3.24, 5.59, 22.99], [-1.7, 0.94, 23.65], [-4.84, 4.66, 6.67], [-6.45, 5.59, 7.29], [-3.22, 3.73, 7.95], [-6.46, 5.59, 9.26], [-3.22, 3.73, 9.92], [-4.84, 4.66, 10.57], [-3.23, 3.73, 11.87], [-4.84, 4.66, 12.53], [-6.46, 5.59, 13.19], [-4.84, 4.66, 14.51], [-6.46, 5.59, 15.17], [-3.23, 3.73, 15.83], [-6.46, 5.59, 17.14], [-3.23, 3.73, 17.8], [-4.84, 4.66, 18.46], [-3.22, 3.72, 19.76], [-4.84, 4.67, 20.37], [-6.5, 0.01, 21.11], [-4.8, 4.68, 22.26], [-4.79, 2.77, 22.9], [-3.3, 3.72, 23.66], [-9.68, 1.86, 6.67], [-1.61, 2.79, 7.29], [-8.06, 0.93, 7.95], [-1.61, 2.79, 9.26], [-8.06, 0.93, 9.92], [-9.68, 1.86, 10.57], [-8.07, 0.93, 11.87], [-0.0, 1.86, 12.53], [-1.61, 2.8, 13.19], [-0.0, 1.86, 14.51], [-1.61, 2.8, 15.17], [-8.07, 0.93, 15.83], [-1.61, 2.8, 17.14], [-8.07, 0.93, 17.8], [-0.0, 1.86, 18.46], [-8.08, 0.91, 19.77], [-9.66, 1.88, 20.44], [-1.59, 2.77, 21.1], [-9.66, 1.94, 22.61], [-0.06, 0.02, 23.06], [-8.05, 0.62, 23.92], [-1.61, 4.66, 6.67], [-3.23, 5.59, 7.29], [-9.68, 3.73, 7.95], [-3.23, 5.59, 9.26], [-9.68, 3.73, 9.92], [-1.61, 4.66, 10.57], [-0.0, 3.73, 11.87], [-1.61, 4.66, 12.53], [-3.23, 5.59, 13.19], [-1.61, 4.66, 14.51], [-3.23, 5.59, 15.17], [-0.0, 3.73, 15.83], [-3.23, 5.59, 17.14], [-0.0, 3.73, 17.8], [-1.61, 4.66, 18.46], [-0.01, 3.75, 19.78], [-1.61, 4.67, 20.4], [-3.22, 0.02, 21.02], [-1.66, 4.67, 22.31], [-1.67, 2.82, 23.05], [-0.58, 4.05, 24.03], [-3.24, 0.7, 44.9], [-1.11, 5.2, 44.66], [-2.89, 2.94, 44.89], [-5.49, 0.39, 45.17], [-6.33, 0.4, 43.68], [-1.62, 3.66, 43.9], [-0.04, 0.51, 42.82], [-4.81, 0.71, 42.69], [-2.21, 1.57, 42.74], [-2.7, 4.44, 42.65], [-4.74, 3.21, 42.69], [-0.09, 3.33, 42.9], [-6.95, 4.5, 42.89], [-7.41, 1.64, 42.94], [-3.2, 0.41, 41.67], [-8.04, 3.21, 41.95], [-6.49, 0.42, 40.62], [-1.59, 0.16, 40.62], [-4.26, 4.75, 40.62], [-3.78, 1.97, 40.64], [-1.54, 3.17, 40.69], [-6.4, 2.96, 40.75], [-9.01, 1.91, 40.71], [-8.67, 4.7, 40.76], [-9.67, 0.38, 39.62], [-4.8, 3.2, 39.58], [-3.2, 0.39, 38.54], [-8.04, 0.61, 38.53], [-5.43, 1.67, 38.54], [-5.81, 4.47, 38.53], [-8.04, 3.19, 38.54], [-3.2, 3.41, 38.53], [-0.59, 4.47, 38.54], [-0.96, 1.68, 38.53], [-6.43, 0.39, 37.47], [-1.58, 3.19, 37.47], [-9.66, 0.39, 36.4], [-4.81, 0.17, 36.4], [-7.42, 4.7, 36.39], [-7.04, 1.9, 36.39], [-4.81, 3.19, 36.4], [-9.65, 2.97, 36.4], [-2.58, 1.9, 36.39], [-2.2, 4.69, 36.39], [-3.2, 0.39, 35.33], [-8.04, 3.19, 35.33], [-6.43, 0.39, 34.25], [-1.59, 0.61, 34.25], [-8.66, 1.67, 34.26], [-9.03, 4.47, 34.25], [-1.59, 3.19, 34.25], [-6.43, 3.41, 34.25], [-3.82, 4.47, 34.26], [-4.19, 1.68, 34.25], [-9.65, 0.39, 33.18], [-4.81, 3.19, 33.18], [-3.2, 0.39, 32.11], [-8.03, 0.17, 32.12], [-0.96, 4.7, 32.11], [-0.59, 1.9, 32.11], [-8.04, 3.19, 32.11], [-3.19, 2.97, 32.12], [-5.8, 1.9, 32.11], [-5.43, 4.69, 32.11], [-6.44, 0.37, 31.05], [-1.57, 3.2, 31.04], [-0.05, 0.41, 29.99], [-4.83, 0.65, 29.91], [-2.25, 1.71, 29.92], [-2.54, 4.49, 29.93], [-4.75, 3.18, 30.06], [-9.65, 3.39, 30.01], [-6.97, 4.39, 30.02], [-7.48, 1.59, 29.98], [-3.19, 0.42, 28.72], [-8.05, 3.13, 28.96], [-6.5, 0.35, 27.9], [-1.48, 0.22, 27.79], [-4.24, 4.68, 27.84], [-3.8, 1.97, 27.65], [-1.51, 3.2, 27.84], [-6.42, 2.83, 27.94], [-9.11, 1.93, 27.86], [-8.56, 4.69, 28.02], [-9.53, 0.09, 26.84], [-4.9, 3.24, 27.02], [-8.1, 0.61, 25.86], [-5.67, 3.64, 25.56], [-7.98, 3.05, 25.68], [-0.44, 4.18, 25.94]], "relaxed_positions_A": [[-6.45, 1.86, 6.67], [-8.07, 2.79, 7.29], [-4.84, 0.93, 7.95], [-8.07, 2.79, 9.26], [-4.84, 0.93, 9.92], [-6.45, 1.86, 10.57], [-4.84, 0.93, 11.87], [-6.46, 1.86, 12.53], [-8.07, 2.8, 13.19], [-6.46, 1.86, 14.51], [-8.07, 2.8, 15.17], [-4.84, 0.93, 15.83], [-8.07, 2.8, 17.14], [-4.84, 0.93, 17.8], [-6.46, 1.86, 18.46], [-4.86, 0.92, 19.77], [-6.49, 1.87, 20.44], [-8.07, 2.78, 21.0], [-6.47, 1.89, 22.52], [-6.42, 5.58, 23.04], [-4.8, 0.92, 23.67], [-8.07, 4.66, 6.67], [-9.68, 5.59, 7.29], [-6.45, 3.73, 7.95], [-9.68, 5.59, 9.26], [-6.45, 3.73, 9.92], [-8.07, 4.66, 10.57], [-6.46, 3.73, 11.87], [-8.07, 4.66, 12.53], [0.0, 5.59, 13.19], [-8.07, 4.66, 14.51], [0.0, 5.59, 15.17], [-6.46, 3.73, 15.83], [0.0, 5.59, 17.14], [-6.46, 3.73, 17.8], [-8.07, 4.66, 18.46], [-6.45, 3.75, 19.78], [-8.08, 4.64, 20.47], [-9.66, 0.05, 21.16], [-8.09, 4.57, 22.53], [-8.02, 2.78, 23.46], [-5.98, 3.91, 23.85], [-3.23, 1.86, 6.67], [-4.84, 2.79, 7.29], [-1.61, 0.93, 7.95], [-4.84, 2.79, 9.26], [-1.61, 0.93, 9.92], [-3.23, 1.86, 10.57], [-1.61, 0.93, 11.87], [-3.23, 1.86, 12.53], [-4.84, 2.8, 13.19], [-3.23, 1.86, 14.51], [-4.84, 2.8, 15.17], [-1.61, 0.93, 15.83], [-4.84, 2.8, 17.14], [-1.61, 0.93, 17.8], [-3.23, 1.86, 18.46], [-1.59, 0.93, 19.77], [-3.21, 1.86, 20.4], [-4.86, 2.77, 21.06], [-3.24, 1.88, 22.36], [-3.23, 5.59, 23.01], [-1.69, 0.95, 23.67], [-4.84, 4.66, 6.67], [-6.45, 5.59, 7.29], [-3.22, 3.73, 7.95], [-6.46, 5.59, 9.26], [-3.22, 3.73, 9.92], [-4.84, 4.66, 10.57], [-3.23, 3.73, 11.87], [-4.84, 4.66, 12.53], [-6.46, 5.59, 13.19], [-4.84, 4.66, 14.51], [-6.46, 5.59, 15.17], [-3.23, 3.73, 15.83], [-6.46, 5.59, 17.14], [-3.23, 3.73, 17.8], [-4.84, 4.66, 18.46], [-3.22, 3.72, 19.77], [-4.84, 4.67, 20.39], [-6.5, 0.02, 21.13], [-4.8, 4.68, 22.28], [-4.79, 2.78, 22.95], [-3.28, 3.73, 23.67], [-9.68, 1.86, 6.67], [-1.61, 2.79, 7.29], [-8.06, 0.93, 7.95], [-1.61, 2.79, 9.26], [-8.06, 0.93, 9.92], [-9.68, 1.86, 10.57], [-8.07, 0.93, 11.87], [0.0, 1.86, 12.53], [-1.61, 2.8, 13.19], [0.0, 1.86, 14.51], [-1.61, 2.8, 15.17], [-8.07, 0.93, 15.83], [-1.61, 2.8, 17.14], [-8.07, 0.93, 17.8], [0.0, 1.86, 18.46], [-8.07, 0.91, 19.78], [-9.66, 1.88, 20.47], [-1.58, 2.77, 21.11], [-9.64, 1.95, 22.62], [-0.05, 0.03, 23.09], [-8.04, 0.63, 23.95], [-1.61, 4.66, 6.67], [-3.23, 5.59, 7.29], [-9.68, 3.73, 7.95], [-3.23, 5.59, 9.26], [-9.68, 3.73, 9.92], [-1.61, 4.66, 10.57], [0.0, 3.73, 11.87], [-1.61, 4.66, 12.53], [-3.23, 5.59, 13.19], [-1.61, 4.66, 14.51], [-3.23, 5.59, 15.17], [0.0, 3.73, 15.83], [-3.23, 5.59, 17.14], [0.0, 3.73, 17.8], [-1.61, 4.66, 18.46], [-0.01, 3.76, 19.79], [-1.61, 4.66, 20.42], [-3.22, 0.02, 21.03], [-1.65, 4.67, 22.32], [-1.66, 2.82, 23.1], [-0.58, 4.07, 24.08], [-3.25, 0.67, 44.95], [-1.12, 5.17, 44.72], [-2.9, 2.91, 44.95], [-5.5, 0.36, 45.23], [-6.33, 0.37, 43.74], [-1.63, 3.63, 43.95], [-0.05, 0.48, 42.88], [-4.81, 0.68, 42.75], [-2.22, 1.54, 42.8], [-2.71, 4.41, 42.71], [-4.75, 3.18, 42.75], [-0.1, 3.3, 42.96], [-6.96, 4.48, 42.95], [-7.42, 1.61, 43.0], [-3.21, 0.38, 41.73], [-8.05, 3.18, 42.01], [-6.49, 0.39, 40.68], [-1.6, 0.13, 40.67], [-4.27, 4.72, 40.68], [-3.79, 1.94, 40.7], [-1.55, 3.14, 40.75], [-6.41, 2.93, 40.8], [-9.02, 1.88, 40.76], [-8.68, 4.67, 40.82], [-9.68, 0.35, 39.67], [-4.81, 3.17, 39.64], [-3.21, 0.36, 38.59], [-8.05, 0.58, 38.59], [-5.44, 1.64, 38.59], [-5.81, 4.44, 38.59], [-8.05, 3.16, 38.59], [-3.21, 3.38, 38.59], [-0.6, 4.44, 38.59], [-0.97, 1.65, 38.59], [-6.44, 0.36, 37.52], [-1.59, 3.16, 37.52], [-9.67, 0.36, 36.45], [-4.82, 0.14, 36.45], [-7.43, 4.67, 36.45], [-7.05, 1.87, 36.45], [-4.82, 3.16, 36.45], [-9.66, 2.94, 36.45], [-2.59, 1.87, 36.45], [-2.21, 4.66, 36.45], [-3.21, 0.36, 35.38], [-8.05, 3.16, 35.38], [-6.44, 0.36, 34.31], [-1.6, 0.58, 34.31], [-8.67, 1.64, 34.31], [-9.04, 4.44, 34.31], [-1.6, 3.16, 34.31], [-6.44, 3.38, 34.31], [-3.83, 4.44, 34.31], [-4.2, 1.65, 34.31], [-9.66, 0.36, 33.24], [-4.82, 3.16, 33.24], [-3.21, 0.36, 32.17], [-8.04, 0.14, 32.17], [-0.97, 4.67, 32.17], [-0.6, 1.87, 32.17], [-8.05, 3.16, 32.17], [-3.2, 2.94, 32.17], [-5.81, 1.87, 32.17], [-5.44, 4.66, 32.17], [-6.45, 0.34, 31.09], [-1.58, 3.17, 31.08], [-0.05, 0.38, 30.04], [-4.83, 0.64, 29.98], [-2.26, 1.69, 29.98], [-2.56, 4.47, 30.0], [-4.77, 3.14, 30.11], [-9.66, 3.37, 30.06], [-6.97, 4.36, 30.07], [-7.51, 1.57, 30.03], [-3.19, 0.39, 28.8], [-8.06, 3.1, 29.0], [-6.48, 0.3, 27.9], [-1.49, 0.18, 27.87], [-4.25, 4.65, 27.93], [-3.82, 1.95, 27.69], [-1.54, 3.19, 27.87], [-6.43, 2.77, 27.98], [-9.15, 1.9, 27.89], [-8.56, 4.67, 28.07], [-9.53, 0.09, 26.91], [-4.92, 3.23, 27.08], [-8.09, 0.6, 25.91], [-5.72, 3.76, 25.68], [-8.0, 3.04, 25.7], [-0.45, 4.19, 25.99]], "largest_force_eV_per_A": 0.056}, "notes_on_the_results": {"warnings": ["In the slab of LaAlO₃, the elements' potentials have shifted from the bulk's by amounts that differ by 0.38 eV, and their mean places its edges.", "LaAlO₃'s bare levels, and so the dipole, are those of its partly filled plane, and may be far from a real surface's. So may the line-up, where the crystals hardly bond."]}, "run_times": ["structure search with the learned potential PET-MAD and D3 (216 atoms): 664 s on 16 vCPUs (AMD EPYC).", "r²SCAN+rVV10 potentials and edges of a bulk crystal in our DFT code, 2 runs (3 to 10 atoms): 4 to 9 s each on 16 vCPUs (AMD EPYC, Intel Xeon).", "HSE06 band edges of a bulk crystal in our DFT code, 2 runs (3 to 10 atoms): 4 to 6 s each on 16 vCPUs (AMD EPYC).", "r²SCAN+rVV10 relaxation of a slab in our DFT code, 3 runs (90 to 216 atoms): 35 to 659 s each on 16 vCPUs (AMD EPYC).", "r²SCAN+rVV10 single point of a slab in our DFT code, 3 runs (90 to 216 atoms): 14 to 186 s each on 16 vCPUs (AMD EPYC, Intel Xeon)."]}